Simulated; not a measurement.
{"series": "Wet etching by water, helped by ethylenediamine, with 3 further water molecules: Si–OSiH₃, with OH or OSiH₃ on the centre", "what_changes": "the number of OSiH₃ groups on the centre", "about": "These values are gathered from the members' own records, and the series may have further members that aren't given here. A pair of members is compared in the methods that have both. The methods disagree on it if two put it in opposite orders, each by more than any stated margin, and it's otherwise too close to tell if one is within that margin. Signs are counted likewise. A percentage is null where the mean size is within the margin. Agreement between methods doesn't show that they're right.", "quantities": [{"quantity": "the free-energy barrier at 25 °C, in kJ/mol, as the largest rise from the separate reactants, their complex or an intermediate", "methods_and_checks": ["Each cluster is a free molecule, whose name gives the bond that breaks after a dash, or as atoms 1 and 2 of its SMILES, and one step's rate isn't a film's etch rate. The functionals' values are def2-TZVPD single points by PySCF 2.15.1, in SMD water unless another continuum is named, on B3LYP-D4's structures, which a learned potential proposed, and with B3LYP-D4's vibrations. Any CCSD(T) is Psi4 1.11's DLPNO, with MP2's correction to the basis limit and ωB97M-V's solvation. The separate reactants are the cluster alone, and the etchant with its waters, each at 1 mol/L but for water, which is pure. Every method's barrier is along the path whose top is the lowest found by ωB97M-V, though it may start from a minimum beside that path, and every method's highest free energy is on that same path, which needn't be the lowest by the other methods. These calculations missed their check against measurements. ωB97M-V's barriers are 13 kJ/mol (17%) off on average for molecules in water, and order 49 of 53 clearly different pairs rightly, but its differences are about as far off as the measured ones are large. Against films' etch rates it's 27 kJ/mol (30%) off for Si, Ge and their compounds, and 44 (54%) too low for metals' oxides. It orders only 24 of 35 clear pairs of films rightly, and wrongly makes nitride faster than silica in dilute HF, and Ge slower than Si in H₂O₂.", "Water's own path also runs in such a bath, so a barrier above water's doesn't mean that this etchant slows the step."], "members": [{"member": "Si(OH)₃–OSiH₃", "note": "Associative.", "ωB97M-V": 48.8, "PBE0-D3(BJ)": 57.7, "r²SCAN-D4": 53.6, "LC-ωPBE-D3(BJ)": 52.2, "ωB97M-V in C-PCM": 53.4}, {"member": "Si(OSiH₃)(OH)₂–OSiH₃", "note": "Associative.", "ωB97M-V": 52.9, "PBE0-D3(BJ)": 61.4, "r²SCAN-D4": 56.0, "LC-ωPBE-D3(BJ)": 58.2, "ωB97M-V in C-PCM": 54.0}], "agreement": {"margin": 4.0, "all methods": {"on_each_member's_sign": {"agree": 2, "disagree": 0}, "on_each_pair's_order": {"agree": 0, "disagree": 0, "too_close_to_tell": 1}}, "PBE0-D3(BJ) against ωB97M-V": {"on_each_member's_sign": {"agree": 2, "disagree": 0}, "on_each_pair's_order": {"agree": 0, "disagree": 0, "too_close_to_tell": 1}, "mean_difference": 8.7, "mean_absolute_difference_as_percent_of_the_mean_size": 17.1, "mean_absolute_difference_in_changes_between_members_as_percent_of_their_mean_size": 9.8}, "r²SCAN-D4 against ωB97M-V": {"on_each_member's_sign": {"agree": 2, "disagree": 0}, "on_each_pair's_order": {"agree": 0, "disagree": 0, "too_close_to_tell": 1}, "mean_difference": 3.95, "mean_absolute_difference_as_percent_of_the_mean_size": 7.8, "mean_absolute_difference_in_changes_between_members_as_percent_of_their_mean_size": 41.5}, "LC-ωPBE-D3(BJ) against ωB97M-V": {"on_each_member's_sign": {"agree": 2, "disagree": 0}, "on_each_pair's_order": {"agree": 1, "disagree": 0}, "mean_difference": 4.35, "mean_absolute_difference_as_percent_of_the_mean_size": 8.6, "mean_absolute_difference_in_changes_between_members_as_percent_of_their_mean_size": 46.3}, "ωB97M-V in C-PCM against ωB97M-V": {"on_each_member's_sign": {"agree": 2, "disagree": 0}, "on_each_pair's_order": {"agree": 0, "disagree": 0, "too_close_to_tell": 1}, "mean_difference": 2.85, "mean_absolute_difference_as_percent_of_the_mean_size": 5.6, "mean_absolute_difference_in_changes_between_members_as_percent_of_their_mean_size": 85.4}}}, {"quantity": "the path's highest free energy above the separate reactants at 25 °C, in kJ/mol", "methods_and_checks": ["Each cluster is a free molecule, whose name gives the bond that breaks after a dash, or as atoms 1 and 2 of its SMILES, and one step's rate isn't a film's etch rate. The functionals' values are def2-TZVPD single points by PySCF 2.15.1, in SMD water unless another continuum is named, on B3LYP-D4's structures, which a learned potential proposed, and with B3LYP-D4's vibrations. Any CCSD(T) is Psi4 1.11's DLPNO, with MP2's correction to the basis limit and ωB97M-V's solvation. The separate reactants are the cluster alone, and the etchant with its waters, each at 1 mol/L but for water, which is pure. Every method's barrier is along the path whose top is the lowest found by ωB97M-V, though it may start from a minimum beside that path, and every method's highest free energy is on that same path, which needn't be the lowest by the other methods. These calculations missed their check against measurements. ωB97M-V's barriers are 13 kJ/mol (17%) off on average for molecules in water, and order 49 of 53 clearly different pairs rightly, but its differences are about as far off as the measured ones are large. Against films' etch rates it's 27 kJ/mol (30%) off for Si, Ge and their compounds, and 44 (54%) too low for metals' oxides. It orders only 24 of 35 clear pairs of films rightly, and wrongly makes nitride faster than silica in dilute HF, and Ge slower than Si in H₂O₂.", "Water's own path also runs in such a bath, so a barrier above water's doesn't mean that this etchant slows the step."], "members": [{"member": "Si(OH)₃–OSiH₃", "ωB97M-V": 48.8, "PBE0-D3(BJ)": 50.1, "r²SCAN-D4": 41.7, "LC-ωPBE-D3(BJ)": 49.7, "ωB97M-V in C-PCM": 53.4}, {"member": "Si(OSiH₃)(OH)₂–OSiH₃", "ωB97M-V": 52.1, "PBE0-D3(BJ)": 52.2, "r²SCAN-D4": 43.3, "LC-ωPBE-D3(BJ)": 52.7, "ωB97M-V in C-PCM": 54.0}], "agreement": {"margin": 4.0, "all methods": {"on_each_member's_sign": {"agree": 2, "disagree": 0}, "on_each_pair's_order": {"agree": 0, "disagree": 0, "too_close_to_tell": 1}}, "PBE0-D3(BJ) against ωB97M-V": {"on_each_member's_sign": {"agree": 2, "disagree": 0}, "on_each_pair's_order": {"agree": 0, "disagree": 0, "too_close_to_tell": 1}, "mean_difference": 0.7, "mean_absolute_difference_as_percent_of_the_mean_size": 1.4, "mean_absolute_difference_in_changes_between_members_as_percent_of_their_mean_size": null}, "r²SCAN-D4 against ωB97M-V": {"on_each_member's_sign": {"agree": 2, "disagree": 0}, "on_each_pair's_order": {"agree": 0, "disagree": 0, "too_close_to_tell": 1}, "mean_difference": -7.95, "mean_absolute_difference_as_percent_of_the_mean_size": 15.8, "mean_absolute_difference_in_changes_between_members_as_percent_of_their_mean_size": null}, "LC-ωPBE-D3(BJ) against ωB97M-V": {"on_each_member's_sign": {"agree": 2, "disagree": 0}, "on_each_pair's_order": {"agree": 0, "disagree": 0, "too_close_to_tell": 1}, "mean_difference": 0.75, "mean_absolute_difference_as_percent_of_the_mean_size": 1.5, "mean_absolute_difference_in_changes_between_members_as_percent_of_their_mean_size": null}, "ωB97M-V in C-PCM against ωB97M-V": {"on_each_member's_sign": {"agree": 2, "disagree": 0}, "on_each_pair's_order": {"agree": 0, "disagree": 0, "too_close_to_tell": 1}, "mean_difference": 3.25, "mean_absolute_difference_as_percent_of_the_mean_size": 6.4, "mean_absolute_difference_in_changes_between_members_as_percent_of_their_mean_size": null}}}]}